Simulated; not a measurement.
{"material": "P-4m2 AlGaAs₂(112) [zincblende (110)] on P6₃/mmc MoSe₂(0001)", "family": "junctions of semiconductors and insulators", "design": {"substrate": "MoSe2", "film": "AlGaAs2", "fit": 1}, "method": "One abrupt interface between two stoichiometric slabs in vacuum, at 0 K, with the film strained to the substrate. Indices are on the axes of each space group's standard setting. Each crystal was relaxed beforehand in r²SCAN+rVV10 in VASP. The learned potential PET-MAD ranked its faces and endings, and with D3 chose the arrangement, and but for magnetic metals and some other magnets set the film's thinning and inner displacements and each slab's far face, which DFT holds as they are. r²SCAN+rVV10 in our DFT code (PAW, 480 eV, dipole correction) relaxed up to 6 Å on each side of the interface, and the same atoms of each slab alone, for up to three pairs of endings. The values are those of the pair with the highest work of separation less the cost of its two cuts, which is the potential's less what the bare slabs gain in DFT. Band edges are those of the unstrained bulk crystals in HSE06, plus any spin–orbit shift from r²SCAN in VASP, lined up by the atoms' potentials in each slab's middle, and followed to the interface along any field there.", "check_against_measurements": {"summary": "The valence offsets were compared with published measurements on 103 pairs, whatever face was measured, and the conduction offsets on 40, many of them derived from measured gaps. They were 0.91 and 0.93 eV off (root mean square). Half of the valence offsets were within 0.38 eV, but 19 missed by over 1 eV, and the worst by 3.9 eV. Sorted afterwards, those with a face that is said to be made neutral by a partly filled plane, or with a warning of a field, did no better than predicting no change, and those with a gap of over 6 eV were about 1.2 eV off. The work and the dipole are unchecked. About a fifth of the library was added after this comparison: most of its magnets, ordered alloys and semimetals, every crystal of over 24 atoms, and those with Pr, Nd or a noble gas.", "properties": {"valence offset": {"bar": "missed, with a mean error in a change of 0.92 eV, against a bar of 0.35 and 1.76 for predicting no change", "least_change_taken_as_resolved": "0.95 eV"}, "conduction offset": {"bar": "missed, with a mean error in a change of 0.70 eV, against a bar of 0.35 and 1.42 for predicting no change", "least_change_taken_as_resolved": "0.95 eV"}}}, "warnings": ["AlGaAs₂ is a small ordered cell, which stands for a crystal whose mixed atoms are usually disordered. Its gap and band edges may differ from a random one's by a few tenths of an eV.", "Nothing tests how far the two crystals would react in time, or whether this interface could be grown. Other faces, endings or oxygen contents can give very different values."], "substrate": {"formula": "MoSe2", "space_group": "P6_3/mmc", "lattice_lengths_A": [3.31, 3.31, 13.126], "face": "(0001)", "cells_in_the_ending": 1, "outer_planes_before_relaxing": "Se, Mo at 1.7 Å", "on_the_relaxed_bare_face": "each element's outermost atom lies at a depth of 0.0 Å for Se and 1.7 Å for Mo", "hse06_gap_eV": 1.4, "r2scan_rvv10_gap_without_spin_orbit_coupling_eV": 1.0, "spin_orbit_coupling_included": true, "bare_ionisation_energy_eV": 5.4, "bare_electron_affinity_eV": 4.0}, "film": {"formula": "AlGaAs2", "space_group": "P-4m2", "lattice_lengths_A": [3.996, 3.996, 5.672], "face": "(112)", "cells_in_the_ending": 1, "outer_planes_before_relaxing": "AlGaAs₂, AlGaAs₂ at 2.0 Å", "on_the_relaxed_bare_face": "each element's outermost atom lies at a depth of 0.0 Å for As, 0.7 Å for Ga and 0.7 Å for Al", "note": "The lattice lengths are the unstrained crystal's, and the bare levels the strained film's.", "hse06_gap_eV": 1.75, "r2scan_rvv10_gap_without_spin_orbit_coupling_eV": 1.46, "spin_orbit_coupling_included": true, "bare_ionisation_energy_eV": 5.54, "bare_electron_affinity_eV": 3.79}, "fit": "2 cells of AlGaAs₂(112) on 10 of MoSe₂(0001), with [1-10] along [1-100], in 94.9 Å² and 208 atoms; the film is strained by +3.4% and +1.5% in the plane and −1.0% along its normal", "values": {"valence_offset_eV": -0.18, "conduction_offset_eV": 0.17, "work_of_separation_J_per_m2": 0.26, "shortest_distance_across_A": 3.51, "interface_dipole_eV": -0.03, "alignment": "straddling (type I), with the lower conduction edge in MoSe₂ and the higher valence edge in MoSe₂"}, "standard_errors": {}, "definitions": {"valence_offset_eV": "The film's valence edge less the substrate's.", "conduction_offset_eV": "The film's conduction edge less the substrate's.", "work_of_separation_J_per_m2": "The energy to part the interface into two relaxed slabs, with the film still strained.", "shortest_distance_across_A": "The shortest distance between an atom of the substrate and one of the film.", "interface_dipole_eV": "How far joining raises the film's levels against the substrate's, from where a common vacuum level puts them."}, "search": ["the learned potential PET-MAD, with D3's dispersion, relaxed 32 placings, and has a work of separation of 0.27 J/m² for this one", "MoSe₂ ends, before relaxing and in one cell of its face, in Se, Mo at 1.7 Å", "AlGaAs₂ ends, before relaxing and in one cell of its face, in AlGaAs₂, AlGaAs₂ at 2.0 Å", "AlGaAs₂'s indices are on its ordered cell's axes, and its (112) is the (110) face of its parent zincblende"], "other_endings": [], "bonding": "shortest distance across 3.51 Å (As–Se, the film's atom first); contacts within 1.17 times their covalent radii and 0.7 Å of both atoms' shortest: none", "structure": {"cell_A": [[0.0, 5.733, 0.0], [-16.55, 0.0, 0.0], [0.0, 0.0, 60.48]], "symbols": "Se Mo Se Se Mo Se Se Mo Se Se Mo Se Se Mo Se Se Mo Se Se Mo Se Se Mo Se Se Mo Se Se Mo Se Se Mo Se Se Mo Se Se Mo Se Se Mo Se Se Mo Se Se Mo Se Se Mo Se Se Mo Se Se Mo Se Se Mo Se Se Mo Se Se Mo Se Se Mo Se Se Mo Se Se Mo Se Se Mo Se Se Mo Se Se Mo Se Se Mo Se Se Mo Se Se Mo Se Se Mo Se Se Mo Se Se Mo Se Se Mo Se Se Mo Se Se Mo Se Se Mo Se Se Mo Se Se Mo Se As Ga Al As As Ga Al As As Ga Al As As Ga Al As As Ga Al As As Ga Al As As Ga Al As As Ga Al As As Ga Al As As Ga Al As As Ga Al As As Ga Al As As Ga Al As As Ga Al As As Ga Al As As Ga Al As As Ga Al As As Ga Al As As Ga Al As As Ga Al As As Ga Al As As Ga Al As", "substrate_atoms": 120, "positions_from_the_learned_potential_A": [[-11.58, 0.96, 7.04], [-13.24, 1.91, 8.69], [-11.58, 0.95, 10.34], [-13.24, 1.91, 13.63], [-11.58, 0.96, 15.29], [-13.24, 1.91, 16.95], [-11.58, 0.96, 20.19], [-13.24, 1.91, 21.85], [-11.58, 0.96, 23.51], [-13.24, 1.91, 26.79], [-11.59, 0.94, 28.43], [-13.23, 1.9, 30.09], [-13.24, 3.82, 7.04], [-14.89, 4.78, 8.69], [-13.24, 3.82, 10.34], [-14.89, 4.78, 13.63], [-13.24, 3.82, 15.29], [-14.89, 4.78, 16.95], [-13.24, 3.82, 20.19], [-14.89, 4.78, 21.85], [-13.24, 3.82, 23.51], [-14.9, 4.78, 26.8], [-13.24, 3.82, 28.45], [-14.9, 4.79, 30.09], [-8.27, 0.96, 7.04], [-9.93, 1.91, 8.69], [-8.27, 0.95, 10.34], [-9.93, 1.91, 13.63], [-8.27, 0.96, 15.29], [-9.93, 1.91, 16.95], [-8.27, 0.96, 20.19], [-9.93, 1.91, 21.85], [-8.27, 0.96, 23.51], [-9.93, 1.9, 26.79], [-8.28, 0.94, 28.43], [-9.93, 1.88, 30.07], [-9.93, 3.82, 7.04], [-11.58, 4.78, 8.69], [-9.93, 3.82, 10.34], [-11.58, 4.78, 13.63], [-9.93, 3.82, 15.29], [-11.58, 4.78, 16.95], [-9.93, 3.82, 20.19], [-11.58, 4.78, 21.85], [-9.93, 3.82, 23.51], [-11.59, 4.76, 26.79], [-9.93, 3.81, 28.45], [-11.59, 4.77, 30.1], [-4.96, 0.96, 7.04], [-6.62, 1.91, 8.69], [-4.96, 0.95, 10.34], [-6.62, 1.91, 13.63], [-4.96, 0.96, 15.29], [-6.62, 1.91, 16.95], [-4.96, 0.96, 20.19], [-6.62, 1.91, 21.85], [-4.96, 0.96, 23.51], [-6.62, 1.91, 26.79], [-4.97, 0.96, 28.44], [-6.64, 1.89, 30.09], [-6.62, 3.82, 7.04], [-8.27, 4.78, 8.69], [-6.62, 3.82, 10.34], [-8.27, 4.78, 13.63], [-6.62, 3.82, 15.29], [-8.27, 4.78, 16.95], [-6.62, 3.82, 20.19], [-8.27, 4.78, 21.85], [-6.62, 3.82, 23.51], [-8.28, 4.76, 26.79], [-6.62, 3.81, 28.45], [-8.27, 4.77, 30.11], [-1.65, 0.96, 7.04], [-3.31, 1.91, 8.69], [-1.65, 0.95, 10.34], [-3.31, 1.91, 13.63], [-1.66, 0.96, 15.29], [-3.31, 1.91, 16.95], [-1.66, 0.96, 20.19], [-3.31, 1.91, 21.85], [-1.66, 0.96, 23.51], [-3.31, 1.92, 26.79], [-1.66, 0.97, 28.45], [-3.32, 1.91, 30.11], [-3.31, 3.82, 7.04], [-4.96, 4.78, 8.69], [-3.31, 3.82, 10.34], [-4.96, 4.78, 13.63], [-3.31, 3.82, 15.29], [-4.96, 4.78, 16.95], [-3.31, 3.82, 20.19], [-4.96, 4.78, 21.85], [-3.31, 3.82, 23.51], [-4.97, 4.77, 26.8], [-3.31, 3.82, 28.45], [-4.96, 4.79, 30.1], [-14.89, 0.96, 7.04], [-16.55, 1.91, 8.69], [-14.89, 0.95, 10.34], [0.0, 1.91, 13.63], [-14.89, 0.96, 15.29], [0.0, 1.91, 16.95], [-14.89, 0.96, 20.19], [0.0, 1.91, 21.85], [-14.89, 0.96, 23.51], [-0.0, 1.92, 26.79], [-14.9, 0.96, 28.44], [-16.55, 1.92, 30.11], [-16.55, 3.82, 7.04], [-1.65, 4.78, 8.69], [-16.55, 3.82, 10.34], [-1.66, 4.78, 13.63], [0.0, 3.82, 15.29], [-1.66, 4.78, 16.95], [0.0, 3.82, 20.19], [-1.66, 4.78, 21.85], [0.0, 3.82, 23.51], [-1.66, 4.79, 26.8], [-0.0, 3.83, 28.45], [-1.66, 4.8, 30.09], [-1.77, 3.3, 53.44], [-16.26, 4.47, 52.78], [-12.11, 4.48, 52.79], [-14.19, 3.33, 53.43], [-12.12, 0.63, 51.26], [-1.77, 2.03, 51.32], [-14.18, 2.02, 51.35], [-16.25, 0.62, 51.24], [-14.19, 3.45, 49.3], [-12.12, 4.86, 49.27], [-16.25, 4.87, 49.26], [-1.77, 3.46, 49.28], [-16.27, 0.61, 47.3], [-14.19, 2.01, 47.3], [-1.78, 2.01, 47.3], [-12.12, 0.6, 47.3], [-1.78, 3.48, 45.32], [-16.25, 4.88, 45.32], [-12.12, 4.88, 45.31], [-14.18, 3.47, 45.32], [-12.11, 0.61, 43.34], [-1.76, 2.01, 43.34], [-14.18, 2.01, 43.33], [-16.24, 0.6, 43.34], [-14.17, 3.48, 41.36], [-12.1, 4.88, 41.36], [-16.24, 4.88, 41.35], [-1.75, 3.47, 41.35], [-16.24, 0.61, 39.38], [-14.16, 2.01, 39.38], [-1.75, 2.01, 39.37], [-12.09, 0.6, 39.37], [-1.76, 3.47, 37.4], [-16.23, 4.87, 37.41], [-12.1, 4.87, 37.41], [-14.16, 3.45, 37.38], [-12.1, 0.64, 35.44], [-1.75, 2.03, 35.37], [-14.17, 2.03, 35.36], [-16.24, 0.63, 35.41], [-14.17, 3.34, 33.29], [-3.82, 4.5, 33.89], [-16.25, 4.5, 33.87], [-1.77, 3.31, 33.26], [-10.05, 3.3, 53.44], [-7.99, 4.47, 52.78], [-3.83, 4.48, 52.79], [-5.91, 3.33, 53.43], [-3.84, 0.63, 51.26], [-10.05, 2.03, 51.32], [-5.91, 2.02, 51.35], [-7.97, 0.62, 51.24], [-5.92, 3.45, 49.3], [-3.85, 4.86, 49.27], [-7.98, 4.87, 49.26], [-10.04, 3.46, 49.28], [-7.99, 0.61, 47.3], [-5.91, 2.01, 47.3], [-10.06, 2.01, 47.3], [-3.84, 0.6, 47.3], [-10.05, 3.48, 45.32], [-7.97, 4.88, 45.32], [-3.84, 4.88, 45.31], [-5.9, 3.47, 45.32], [-3.84, 0.61, 43.34], [-10.03, 2.01, 43.34], [-5.9, 2.01, 43.33], [-7.96, 0.6, 43.34], [-5.9, 3.48, 41.36], [-3.82, 4.88, 41.36], [-7.97, 4.88, 41.35], [-10.03, 3.47, 41.35], [-7.96, 0.61, 39.38], [-5.88, 2.01, 39.38], [-10.03, 2.01, 39.37], [-3.81, 0.6, 39.37], [-10.03, 3.47, 37.4], [-7.95, 4.87, 37.4], [-3.83, 4.87, 37.41], [-5.88, 3.45, 37.38], [-3.83, 0.63, 35.43], [-10.02, 2.04, 35.37], [-5.9, 2.03, 35.35], [-7.96, 0.63, 35.4], [-5.89, 3.34, 33.28], [-12.1, 4.51, 33.88], [-7.98, 4.51, 33.84], [-10.05, 3.33, 33.27]], "relaxed_positions_A": [[-11.58, 0.96, 7.04], [-13.24, 1.91, 8.69], [-11.58, 0.95, 10.34], [-13.24, 1.91, 13.63], [-11.58, 0.96, 15.29], [-13.24, 1.91, 16.95], [-11.58, 0.96, 20.19], [-13.24, 1.91, 21.85], [-11.58, 0.96, 23.51], [-13.24, 1.91, 26.76], [-11.58, 0.95, 28.41], [-13.23, 1.9, 30.08], [-13.24, 3.82, 7.04], [-14.89, 4.78, 8.69], [-13.24, 3.82, 10.34], [-14.89, 4.78, 13.63], [-13.24, 3.82, 15.29], [-14.89, 4.78, 16.95], [-13.24, 3.82, 20.19], [-14.89, 4.78, 21.85], [-13.24, 3.82, 23.51], [-14.89, 4.78, 26.77], [-13.24, 3.81, 28.43], [-14.9, 4.79, 30.07], [-8.27, 0.96, 7.04], [-9.93, 1.91, 8.69], [-8.27, 0.95, 10.34], [-9.93, 1.91, 13.63], [-8.27, 0.96, 15.29], [-9.93, 1.91, 16.95], [-8.27, 0.96, 20.19], [-9.93, 1.91, 21.85], [-8.27, 0.96, 23.51], [-9.93, 1.91, 26.76], [-8.27, 0.95, 28.41], [-9.93, 1.88, 30.07], [-9.93, 3.82, 7.04], [-11.58, 4.78, 8.69], [-9.93, 3.82, 10.34], [-11.58, 4.78, 13.63], [-9.93, 3.82, 15.29], [-11.58, 4.78, 16.95], [-9.93, 3.82, 20.19], [-11.58, 4.78, 21.85], [-9.93, 3.82, 23.51], [-11.58, 4.76, 26.77], [-9.93, 3.8, 28.44], [-11.59, 4.78, 30.09], [-4.96, 0.96, 7.04], [-6.62, 1.91, 8.69], [-4.96, 0.95, 10.34], [-6.62, 1.91, 13.63], [-4.96, 0.96, 15.29], [-6.62, 1.91, 16.95], [-4.96, 0.96, 20.19], [-6.62, 1.91, 21.85], [-4.96, 0.96, 23.51], [-6.62, 1.91, 26.76], [-4.96, 0.96, 28.41], [-6.63, 1.89, 30.07], [-6.62, 3.82, 7.04], [-8.27, 4.78, 8.69], [-6.62, 3.82, 10.34], [-8.27, 4.78, 13.63], [-6.62, 3.82, 15.29], [-8.27, 4.78, 16.95], [-6.62, 3.82, 20.19], [-8.27, 4.78, 21.85], [-6.62, 3.82, 23.51], [-8.28, 4.76, 26.77], [-6.62, 3.81, 28.43], [-8.27, 4.77, 30.09], [-1.65, 0.96, 7.04], [-3.31, 1.91, 8.69], [-1.65, 0.95, 10.34], [-3.31, 1.91, 13.63], [-1.66, 0.96, 15.29], [-3.31, 1.91, 16.95], [-1.66, 0.96, 20.19], [-3.31, 1.91, 21.85], [-1.66, 0.96, 23.51], [-3.31, 1.92, 26.76], [-1.66, 0.97, 28.42], [-3.32, 1.91, 30.08], [-3.31, 3.82, 7.04], [-4.96, 4.78, 8.69], [-3.31, 3.82, 10.34], [-4.96, 4.78, 13.63], [-3.31, 3.82, 15.29], [-4.96, 4.78, 16.95], [-3.31, 3.82, 20.19], [-4.96, 4.78, 21.85], [-3.31, 3.82, 23.51], [-4.97, 4.77, 26.77], [-3.31, 3.82, 28.43], [-4.96, 4.79, 30.08], [-14.89, 0.96, 7.04], [-16.55, 1.91, 8.69], [-14.89, 0.95, 10.34], [0.0, 1.91, 13.63], [-14.89, 0.96, 15.29], [0.0, 1.91, 16.95], [-14.89, 0.96, 20.19], [0.0, 1.91, 21.85], [-14.89, 0.96, 23.51], [0.0, 1.92, 26.76], [-14.89, 0.96, 28.41], [-16.55, 1.91, 30.08], [-16.55, 3.82, 7.04], [-1.65, 4.78, 8.69], [-16.55, 3.82, 10.34], [-1.66, 4.78, 13.63], [0.0, 3.82, 15.29], [-1.66, 4.78, 16.95], [0.0, 3.82, 20.19], [-1.66, 4.78, 21.85], [0.0, 3.82, 23.51], [-1.65, 4.78, 26.77], [-0.0, 3.83, 28.43], [-1.65, 4.8, 30.07], [-1.77, 3.3, 53.45], [-16.27, 4.47, 52.79], [-12.11, 4.48, 52.8], [-14.19, 3.33, 53.44], [-12.12, 0.63, 51.27], [-1.77, 2.03, 51.33], [-14.18, 2.03, 51.35], [-16.25, 0.62, 51.25], [-14.19, 3.45, 49.31], [-12.12, 4.86, 49.28], [-16.25, 4.87, 49.27], [-1.77, 3.46, 49.29], [-16.27, 0.62, 47.31], [-14.19, 2.01, 47.31], [-1.78, 2.01, 47.3], [-12.12, 0.6, 47.3], [-1.78, 3.48, 45.33], [-16.25, 4.88, 45.33], [-12.12, 4.88, 45.32], [-14.18, 3.47, 45.32], [-12.11, 0.62, 43.35], [-1.76, 2.01, 43.35], [-14.18, 2.01, 43.34], [-16.24, 0.6, 43.34], [-14.18, 3.48, 41.37], [-12.1, 4.88, 41.37], [-16.24, 4.88, 41.36], [-1.75, 3.47, 41.36], [-16.24, 0.62, 39.38], [-14.16, 2.01, 39.39], [-1.75, 2.01, 39.38], [-12.09, 0.6, 39.38], [-1.76, 3.47, 37.4], [-16.23, 4.87, 37.42], [-12.1, 4.87, 37.41], [-14.16, 3.45, 37.39], [-12.1, 0.63, 35.43], [-1.76, 2.03, 35.37], [-14.17, 2.03, 35.36], [-16.24, 0.63, 35.42], [-14.17, 3.33, 33.28], [-3.81, 4.49, 33.89], [-16.25, 4.49, 33.89], [-1.76, 3.3, 33.25], [-10.05, 3.3, 53.45], [-7.99, 4.47, 52.79], [-3.84, 4.48, 52.8], [-5.91, 3.33, 53.44], [-3.84, 0.63, 51.27], [-10.05, 2.03, 51.33], [-5.91, 2.03, 51.35], [-7.98, 0.62, 51.25], [-5.92, 3.45, 49.31], [-3.85, 4.86, 49.28], [-7.98, 4.87, 49.27], [-10.04, 3.46, 49.29], [-7.99, 0.62, 47.31], [-5.91, 2.01, 47.31], [-10.06, 2.01, 47.3], [-3.84, 0.6, 47.3], [-10.05, 3.48, 45.33], [-7.97, 4.88, 45.33], [-3.84, 4.88, 45.32], [-5.9, 3.47, 45.32], [-3.84, 0.62, 43.35], [-10.04, 2.01, 43.35], [-5.91, 2.01, 43.34], [-7.97, 0.6, 43.34], [-5.9, 3.48, 41.37], [-3.82, 4.88, 41.37], [-7.97, 4.88, 41.36], [-10.03, 3.47, 41.36], [-7.96, 0.62, 39.38], [-5.88, 2.01, 39.39], [-10.03, 2.01, 39.38], [-3.81, 0.6, 39.38], [-10.03, 3.47, 37.4], [-7.96, 4.87, 37.41], [-3.83, 4.87, 37.41], [-5.89, 3.45, 37.39], [-3.82, 0.63, 35.43], [-10.03, 2.03, 35.37], [-5.9, 2.03, 35.35], [-7.96, 0.63, 35.41], [-5.89, 3.34, 33.27], [-12.1, 4.49, 33.89], [-7.97, 4.49, 33.87], [-10.04, 3.32, 33.27]], "largest_force_eV_per_A": 0.042}, "run_times": ["structure search with the learned potential PET-MAD and D3 (208 atoms): 326 s on 16 vCPUs (AMD EPYC).", "r²SCAN+rVV10 potentials and edges of a bulk crystal in our DFT code, 2 runs (4 to 6 atoms): 5 to 7 s each on 16 vCPUs (AMD EPYC, Intel Xeon).", "HSE06 band edges of a bulk crystal in our DFT code, 2 runs (4 to 6 atoms): 9 s each on 16 vCPUs (AMD EPYC).", "r²SCAN+rVV10 relaxation of a slab in our DFT code, 3 runs (88 to 208 atoms): 183 to 1,111 s each on 16 vCPUs (AMD EPYC).", "r²SCAN+rVV10 single point of a slab in our DFT code, 3 runs (88 to 208 atoms): 101 to 653 s each on 16 vCPUs (AMD EPYC)."]}